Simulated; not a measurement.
{"series": "Wet etching by HF₂⁻ with NH₄⁺, with 3 further water molecules: Ge–SiH₃, with H or OH on the centre", "what_changes": "the number of OH groups on the centre", "about": "These values are gathered from the members' own records, and the series may have further members that aren't given here. A pair of members is compared in the methods that have both. The methods disagree on it if two put it in opposite orders, each by more than any stated margin, and it's otherwise too close to tell if one is within that margin. Signs are counted likewise. A percentage is null where the mean size is within the margin. Agreement between methods doesn't show that they're right.", "quantities": [{"quantity": "the free-energy barrier at 25 °C, in kJ/mol, as the largest rise from the separate reactants, their complex or an intermediate", "methods_and_checks": ["Each cluster is a free molecule, whose name gives the bond that breaks after a dash, or as atoms 1 and 2 of its SMILES, and one step's rate isn't a film's etch rate. The functionals' values are def2-TZVPD single points by PySCF 2.15.1, in SMD water unless another continuum is named, on B3LYP-D4's structures, which a learned potential proposed, and with B3LYP-D4's vibrations. Any CCSD(T) is Psi4 1.11's DLPNO, with MP2's correction to the basis limit and ωB97M-V's solvation. The separate reactants are the cluster alone, and the etchant with its waters, each at 1 mol/L but for water, which is pure. Every method's barrier is along the path whose top is the lowest found by ωB97M-V, though it may start from a minimum beside that path, and every method's highest free energy is on that same path, which needn't be the lowest by the other methods. These calculations missed their check against measurements. ωB97M-V's barriers are 13 kJ/mol (17%) off on average for molecules in water, and order 49 of 53 clearly different pairs rightly, but its differences are about as far off as the measured ones are large. Against films' etch rates it's 27 kJ/mol (30%) off for Si, Ge and their compounds, and 44 (54%) too low for metals' oxides. It orders only 24 of 35 clear pairs of films rightly, and wrongly makes nitride faster than silica in dilute HF, and Ge slower than Si in H₂O₂.", "The etchant's parts start together, and the cost of bringing them together from a dilute bath is left out."], "members": [{"member": "GeH₃–SiH₃", "note": "Direct. Its zero leaves out the coming together of HF₂⁻ and NH₄⁺ from a dilute bath, whose free energy is +11 kJ/mol by ωB97M-V at 1 mol/L, from three waters round each.", "ωB97M-V": 161.5, "PBE0-D3(BJ)": 163.0, "r²SCAN-D4": 158.0, "LC-ωPBE-D3(BJ)": 172.0, "ωB97M-V in C-PCM": 170.5}, {"member": "GeH₂(OH)–SiH₃", "note": "Direct. Its zero leaves out the coming together of HF₂⁻ and NH₄⁺ from a dilute bath, whose free energy is +11 kJ/mol by ωB97M-V at 1 mol/L, from three waters round each.", "ωB97M-V": 150.4, "PBE0-D3(BJ)": 147.6, "r²SCAN-D4": 142.8, "LC-ωPBE-D3(BJ)": 162.8, "ωB97M-V in C-PCM": 153.3}, {"member": "GeH(OH)₂–SiH₃", "note": "Associative. Its zero leaves out the coming together of HF₂⁻ and NH₄⁺ from a dilute bath, whose free energy is +11 kJ/mol by ωB97M-V at 1 mol/L, from three waters round each.", "ωB97M-V": 150.6, "PBE0-D3(BJ)": 146.9, "r²SCAN-D4": 142.8, "LC-ωPBE-D3(BJ)": 168.1, "ωB97M-V in C-PCM": 152.4}, {"member": "Ge(OH)₃–SiH₃", "note": "Associative. Its zero leaves out the coming together of HF₂⁻ and NH₄⁺ from a dilute bath, whose free energy is +11 kJ/mol by ωB97M-V at 1 mol/L, from three waters round each. Its record lists a doubt.", "ωB97M-V": 162.2, "PBE0-D3(BJ)": 155.1, "r²SCAN-D4": 147.9, "LC-ωPBE-D3(BJ)": 175.9, "ωB97M-V in C-PCM": 166.7}], "agreement": {"margin": 4.0, "all methods": {"on_each_member's_sign": {"agree": 4, "disagree": 0}, "on_each_pair's_order": {"agree": 3, "disagree": 0, "too_close_to_tell": 3}}, "PBE0-D3(BJ) against ωB97M-V": {"on_each_member's_sign": {"agree": 4, "disagree": 0}, "on_each_pair's_order": {"agree": 4, "disagree": 0, "too_close_to_tell": 2}, "mean_difference": -3.02, "mean_absolute_difference_as_percent_of_the_mean_size": 2.4, "mean_absolute_difference_in_changes_between_members_as_percent_of_their_mean_size": 57.7}, "r²SCAN-D4 against ωB97M-V": {"on_each_member's_sign": {"agree": 4, "disagree": 0}, "on_each_pair's_order": {"agree": 4, "disagree": 0, "too_close_to_tell": 2}, "mean_difference": -8.3, "mean_absolute_difference_as_percent_of_the_mean_size": 5.3, "mean_absolute_difference_in_changes_between_members_as_percent_of_their_mean_size": 70.4}, "LC-ωPBE-D3(BJ) against ωB97M-V": {"on_each_member's_sign": {"agree": 4, "disagree": 0}, "on_each_pair's_order": {"agree": 3, "disagree": 0, "too_close_to_tell": 3}, "mean_difference": 13.5, "mean_absolute_difference_as_percent_of_the_mean_size": 8.7, "mean_absolute_difference_in_changes_between_members_as_percent_of_their_mean_size": 48.2}, "ωB97M-V in C-PCM against ωB97M-V": {"on_each_member's_sign": {"agree": 4, "disagree": 0}, "on_each_pair's_order": {"agree": 4, "disagree": 0, "too_close_to_tell": 2}, "mean_difference": 4.55, "mean_absolute_difference_as_percent_of_the_mean_size": 2.9, "mean_absolute_difference_in_changes_between_members_as_percent_of_their_mean_size": 50.1}}}, {"quantity": "the path's highest free energy above the separate reactants at 25 °C, in kJ/mol", "methods_and_checks": ["Each cluster is a free molecule, whose name gives the bond that breaks after a dash, or as atoms 1 and 2 of its SMILES, and one step's rate isn't a film's etch rate. The functionals' values are def2-TZVPD single points by PySCF 2.15.1, in SMD water unless another continuum is named, on B3LYP-D4's structures, which a learned potential proposed, and with B3LYP-D4's vibrations. Any CCSD(T) is Psi4 1.11's DLPNO, with MP2's correction to the basis limit and ωB97M-V's solvation. The separate reactants are the cluster alone, and the etchant with its waters, each at 1 mol/L but for water, which is pure. Every method's barrier is along the path whose top is the lowest found by ωB97M-V, though it may start from a minimum beside that path, and every method's highest free energy is on that same path, which needn't be the lowest by the other methods. These calculations missed their check against measurements. ωB97M-V's barriers are 13 kJ/mol (17%) off on average for molecules in water, and order 49 of 53 clearly different pairs rightly, but its differences are about as far off as the measured ones are large. Against films' etch rates it's 27 kJ/mol (30%) off for Si, Ge and their compounds, and 44 (54%) too low for metals' oxides. It orders only 24 of 35 clear pairs of films rightly, and wrongly makes nitride faster than silica in dilute HF, and Ge slower than Si in H₂O₂.", "The etchant's parts start together, and the cost of bringing them together from a dilute bath is left out."], "members": [{"member": "GeH₃–SiH₃", "ωB97M-V": 161.5, "PBE0-D3(BJ)": 163.0, "r²SCAN-D4": 158.0, "LC-ωPBE-D3(BJ)": 172.0, "ωB97M-V in C-PCM": 170.5}, {"member": "GeH₂(OH)–SiH₃", "ωB97M-V": 150.4, "PBE0-D3(BJ)": 147.6, "r²SCAN-D4": 142.8, "LC-ωPBE-D3(BJ)": 162.8, "ωB97M-V in C-PCM": 153.3}, {"member": "GeH(OH)₂–SiH₃", "ωB97M-V": 150.6, "PBE0-D3(BJ)": 146.9, "r²SCAN-D4": 142.8, "LC-ωPBE-D3(BJ)": 168.1, "ωB97M-V in C-PCM": 152.4}, {"member": "Ge(OH)₃–SiH₃", "ωB97M-V": 162.2, "PBE0-D3(BJ)": 155.1, "r²SCAN-D4": 147.9, "LC-ωPBE-D3(BJ)": 175.9, "ωB97M-V in C-PCM": 166.7}], "agreement": {"margin": 4.0, "all methods": {"on_each_member's_sign": {"agree": 4, "disagree": 0}, "on_each_pair's_order": {"agree": 3, "disagree": 0, "too_close_to_tell": 3}}, "PBE0-D3(BJ) against ωB97M-V": {"on_each_member's_sign": {"agree": 4, "disagree": 0}, "on_each_pair's_order": {"agree": 4, "disagree": 0, "too_close_to_tell": 2}, "mean_difference": -3.02, "mean_absolute_difference_as_percent_of_the_mean_size": 2.4, "mean_absolute_difference_in_changes_between_members_as_percent_of_their_mean_size": 57.7}, "r²SCAN-D4 against ωB97M-V": {"on_each_member's_sign": {"agree": 4, "disagree": 0}, "on_each_pair's_order": {"agree": 4, "disagree": 0, "too_close_to_tell": 2}, "mean_difference": -8.3, "mean_absolute_difference_as_percent_of_the_mean_size": 5.3, "mean_absolute_difference_in_changes_between_members_as_percent_of_their_mean_size": 70.4}, "LC-ωPBE-D3(BJ) against ωB97M-V": {"on_each_member's_sign": {"agree": 4, "disagree": 0}, "on_each_pair's_order": {"agree": 3, "disagree": 0, "too_close_to_tell": 3}, "mean_difference": 13.5, "mean_absolute_difference_as_percent_of_the_mean_size": 8.7, "mean_absolute_difference_in_changes_between_members_as_percent_of_their_mean_size": 48.2}, "ωB97M-V in C-PCM against ωB97M-V": {"on_each_member's_sign": {"agree": 4, "disagree": 0}, "on_each_pair's_order": {"agree": 4, "disagree": 0, "too_close_to_tell": 2}, "mean_difference": 4.55, "mean_absolute_difference_as_percent_of_the_mean_size": 2.9, "mean_absolute_difference_in_changes_between_members_as_percent_of_their_mean_size": 50.1}}}]}